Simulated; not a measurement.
{"film": "amorphous InGaZnO₄ (cooled at 270 K/ps)", "defect": "a doubly ionised oxygen vacancy", "series": "Oxygen vacancies in whole cells of amorphous In–Ga–Zn oxides, from film to film", "method": "Plane-wave PAW DFT in our DFT code, at the one k-point (¼, ¼, ¼) and at the film's own fixed lattice. r²SCAN found the structures, with the middle of a smooth cutoff at 330 eV in the searches and then at 540 eV. HSE06, DD-PBE0 and HISS are single points at those structures, at 510 eV. DD-PBE0 has 1/ε∞ = 0.279 of exact exchange, by the film's calculated ε∞, and HISS is a double range-separated hybrid. An even number of electrons was relaxed without spin, and then tested for a lower magnetic state in r²SCAN, but not in the hybrids. \"HSE06, relaxed\" has each structure converged again in HSE06. The search alone was at the k-point (½, ½, ½). A site is named by the metals about its O in the perfect film. A vacancy's site is the O's place that is left over when all O are matched to those by the least movement. The vacancy was relaxed at every O, and again with each near O halfway into it. Further starts came from a learned potential, which relaxed nine hard shakes at every O, and annealed the 16 lowest sites for 16 ps at up to 900 K. The neutral vacancy was relaxed at every O and about the lowest ionised forms, with metals drawn together, but had no anneal of its own, which may raise the level. A neutral form counts only if it keeps its electrons, though one that gives them to the conduction band may lie lower. A minimum or a hop wasn't kept if its atoms that move over 0.5 Å (16 or more, for a neutral form) form a chain across the cell, and so join their own images. A glass can relax for good when it's disturbed. So at low or limiting minima the defect was undone and the film relaxed, and any gain of over 0.05 eV was added back there, and at each minimum that is nearer to that film than to the first. That test can miss a gain, so a low site may still owe some of its depth to one. It can also find a gain that a form hadn't taken, which puts that form too high. A vacancy's O was put back in its own place and in other holes, 24 of them for the lowest sites. Hops between those minima were then tried in rounds, the likeliest to carry the flow first, by nudged elastic bands, and each saddle was converged and relaxed down both sides. It gets the lesser of their gains, and lies no lower than either. A converged elastic band also joins its own ends, at its top, and a low one that failed to was run longer, with twice the images. A band can step over a narrow saddle or a gain, or pass through a minimum or a hop that spans the cell, and so may join its ends too low. A minimum's chain across the cell was counted from the first film. But once the search had ended, up to two refused minima of charge +2 were tested further, if they lay over 0.05 eV under the lowest and had no chain as counted from a film that had relaxed for good. Each was kept if it stayed that low after more tests for a gain, and also after allowing for its change against plain vacancies in a cell four times as large. A gain that those tests found was also added back at any kept minimum that is nearer to its film than to every earlier one. The long-range barrier is the top of the lowest way that was found from a site to its own periodic image, over the cell's lowest site, without the zero-point energy. The diffusivity D is that of one defect in equilibrium on the whole periodic network, as the mean of three axes. The search aims at the lowest way in any direction, so D is often that of one channel, which repeats from cell to cell. Rates are from harmonic transition-state theory with quantum modes and no thermal expansion, times Skodje and Truhlar's tunnelling factor for a parabolic barrier. A prefactor is one saddle's rate divided by exp(−barrier/kT), so it includes the zero-point energy, which the barrier leaves out. Every method's rate has r²SCAN's prefactor, in which any other mode within 15 cm⁻¹ of zero counts as 15. The modes are the whole cell's, at the search's settings. A site's share of the time includes its vibrations' free energy, and a rate from the lowest site counts only for that site's share. Only the sites and saddles that matter most were converged at 540 eV, and have their own hybrids and modes. The rest keep the search's energies, moved as those moved on average, though a hybrid can reorder them by a few tenths of an eV. A linear fit of ours, of the hybrids' energies to interatomic distances, then picked any further minima of charge +2 that a hybrid might put under the lowest, and up to three of those were converged too. One was passed over if it lay in another relaxed film, or if its own or a neighbour's undoing showed a gain in r²SCAN, or by that fit one of over half its depth in a hybrid. No value is the fit's. It also picked saddles to converge, where their assumed heights made a hybrid's way across seem too low or too high. A step's free energy is never taken as lower than that of either end. Where unconverged minima more than halved D in that way, the weightiest were converged too. A missed hop would make D too low, and a missed deeper site too high. A real film also has rarer and deeper sites than one cell, and other defects that trap, so fewer defects should move more slowly there. A formation energy has the Fermi level at the same method's conduction edge, with the atoms at rest, counts O from ½O₂ and H from ½H₂, and has Kumagai and Oba's correction for a charge's images, as the mean over the cell's converged structures at that charge. The level is the Fermi level at which the lowest forms that were found at the two charges tie, wherever they lie in the cell. It's counted from that edge, so one in the gap is negative. D is the vacancy's, as the net flow of O that it carries, and not a tracer's. D at the edge is for the Fermi level at the conduction edge, if the ionised vacancy freely becomes the cell's lowest neutral one, which is assumed not to move. That one's hops would raise it, and a lower neutral form would lower it. It leaves out the charge +1, and the change in vibrations between those two. In, Ga and Zn count as bonded to O within 2.65, 2.35 and 2.5 Å, and to H within 2.45, 2.2 and 2.25. A bond to O is broken or made if it passes that by 0.15 Å on both sides.", "film's_making": "The film is modelled by 8 cubic, periodic and stoichiometric cells of 168 atoms, with no surface and no hydrogen of their own. A learned potential cooled each from a melt, at 270 K/ps from 1,900 to 700 K, at no pressure. r²SCAN relaxed the cells to zero pressure, though a cube keeps a shear stress of about 1 GPa, and aged them: it put a vacancy (neutral, and +2) or a proton at each O, or a hydride beside each metal atom, relaxed, undid that and relaxed again, and kept any form that was over 0.04 eV lower with no O–O or metal–metal bond. A wider search can still find lower ones. A sputtered or ALD film isn't made so, and its structure may differ.", "known_errors": "An ionised vacancy's change fills much of so small a cell, so one cell's figures are rough. In six cells of different compositions, r²SCAN's search went on with more starts at every O, about 65% more hops and a longer anneal at 1,000 K. That found a lower way across in three, by 0.10 to 0.32 eV, and moved the barrier by 0.13 eV (root mean square; 9%) and D at 300 °C by 0.9 of a decade. In 12 cells the lowest site and the two weightiest saddles were converged again in a cell eight times as large, in r²SCAN at the lower cutoff and with no new search. The heights of 19 saddles moved by 0.27 eV (root mean square; 19% of the mean barrier), and by up to 0.8, while 5 didn't converge. None of those cells was of lowered density. A minimum that is nearer to several relaxed films than to the first takes the greatest of their gains, which may be too much. At the search's own sites every method takes r²SCAN's gain, which the lowest has in about a third of the cells. Some of a site's depth in a hybrid may be a gain of the film's that r²SCAN lacks. The remaining tests were of single hops in such films. At the full cutoff and with opposite finite differences, 12 hops' r²SCAN prefactors moved by 0.08 of a decade (root mean square; 20%), but the harmonic approximation itself wasn't tested. At the same structures, 31 r²SCAN barriers differed in VASP by 0.05 eV (root mean square; 6%). Against the RPA at the same structures, 36 barriers of defects with H were on average 12% lower in r²SCAN, and 7 to 8% in HSE06 and DD-PBE0, while HISS's scattered by 12%. For 24 of bare vacancies, the root mean square difference was 5% in HSE06 and DD-PBE0, 10% in r²SCAN and 14% in HISS.", "lab_check": "We found no measured barrier or rate that is known to be this defect's, so these values are unchecked. Models of films' anneals and transistors' drift that were built on like calculations have missed their tests against measurements.", "cell": {"name": "cell 2", "atoms": "In24 Ga24 Zn24 O96", "side_Å": 13.05, "film's_density_g/cm³": 5.75, "defects_per_cm³": "4e+20"}, "search": "700 relaxations and 630 tried hops gave 629 minima and 348 saddles that were kept. Of those, 9 sites and 14 tops were converged at 540 eV and kept, which in r²SCAN at 300 °C have 99% of the defect's time and 54% of the resistance. The main ones are given.", "lowest_sites": [{"site": "O 107 (InGa2)", "film's_change": {"furthest_move": "In by 2.01 Å", "move_over_0.5_Å": "2 In, 3 Ga and 10 O", "bonds_broken": "6 In–O, 2 Ga–O and 2 Zn–O", "bonds_made": "4 In–O, 3 Ga–O and 2 Zn–O"}, "over_the_lowest_eV": {"r²SCAN": 0.0, "HSE06": 0.0, "DD-PBE0": 0.0, "HISS": 0.0, "HSE06, relaxed": 0.0}, "share_of_the_defect's_time_in_r²SCAN": {"100 °C": "3%", "400 °C": "3%"}, "notes": ["Here or in a minimum beside it the film itself has relaxed for good, for which 0.11 eV, from the search, was added to every method's energy."]}, {"site": "O 107 (InGa2)", "film's_change": {"furthest_move": "In by 2.04 Å", "move_over_0.5_Å": "2 In, 3 Ga and 10 O", "bonds_broken": "6 In–O, 2 Ga–O and 2 Zn–O", "bonds_made": "4 In–O, 3 Ga–O and 3 Zn–O"}, "over_the_lowest_eV": {"r²SCAN": 0.0, "HSE06": 0.03, "DD-PBE0": 0.03, "HISS": 0.09, "HSE06, relaxed": 0.0}, "share_of_the_defect's_time_in_r²SCAN": {"100 °C": "1%", "400 °C": "1%"}, "notes": ["Converging it again in HSE06 moved an atom by 0.6 Å, to the same structure as another site, so the two count once in relaxed HSE06.", "Here or in a minimum beside it the film itself has relaxed for good, for which 0.11 eV, from the search, was added to every method's energy."]}, {"site": "O 143 (InZn2)", "film's_change": {"furthest_move": "Zn by 1.68 Å", "move_over_0.5_Å": "4 Zn, 5 O and 2 In", "bonds_broken": "3 In–O and 4 Zn–O", "bonds_made": "3 In–O, 1 Ga–O and 4 Zn–O"}, "over_the_lowest_eV": {"r²SCAN": 0.03, "HSE06": 0.23, "DD-PBE0": 0.3, "HISS": 0.57, "HSE06, relaxed": 0.21}, "share_of_the_defect's_time_in_r²SCAN": {"100 °C": "94%", "400 °C": "84%"}, "notes": ["Here or in a minimum beside it the film itself has relaxed for good, for which 0.12 eV, from the search, was added to every method's energy."]}], "lowest_way_across_in_r²SCAN": {"steps": 18, "sites": "O 167 (In3Zn), O 138 (In2Zn2), O 75 (InGa2), O 93 (In3Ga), O 134 (In2Ga2), O 90 (InGaZn2), O 112 (In2Zn2), O 97 (InGaZn2), O 143 (InZn2), O 98 (In2Zn2), O 167 (In3Zn)"}, "limiting_steps": [{"step": "the film rearranges about the defect", "top": "a saddle", "sites": ["InGa2", "InGaZn"], "O_moves_Å": 0.95, "film's_change": {"furthest_move": "Zn by 1.83 Å", "move_over_0.5_Å": "2 Zn and 2 O", "bonds_broken": "3 Zn–O", "bonds_made": "2 In–O and 3 Zn–O"}, "moving_O's_metals": "Ga at 1.82 Å (4 O), In at 2.08 Å (6 O), Zn at 2.47 Å (5 O)", "atoms_within_3.5_Å_of_the_moving_O_xyz": "O 0.00 0.00 0.00; Ga -0.65 0.38 1.66; In 1.47 -1.31 -0.65; Zn 0.89 1.53 -1.73; O -0.10 -1.83 -2.24; O -1.30 2.08 1.65; O 2.44 0.37 -1.72; O 0.67 0.45 3.02; O -2.20 -0.52 2.36; O 2.76 -1.37 1.12; O -0.01 3.15 -1.09; O 0.75 -3.30 -0.10; In -1.17 -3.11 -0.89; O 0.73 -2.29 2.52", "imaginary_wavenumber_cm⁻¹": 84, "over_the_lowest_site_eV": {"r²SCAN": 1.4, "HSE06": 1.6, "DD-PBE0": 1.69, "HISS": 2.07, "HSE06, relaxed": 1.59}, "prefactor_from_r²SCAN's_lowest_site_THz": {"100 °C": 25000.0, "200 °C": 17000.0, "300 °C": 14000.0, "400 °C": 12000.0}, "share_of_the_network's_resistance_in_r²SCAN": {"100 °C": "25%", "400 °C": "9%"}}, {"step": "the film rearranges about the defect", "top": "a saddle", "sites": ["InGaZn"], "O_moves_Å": 0.93, "film's_change": {"furthest_move": "Zn by 1.73 Å", "move_over_0.5_Å": "1 Zn, 1 Ga and 3 O", "bonds_broken": "1 In–O, 1 Ga–O and 6 Zn–O", "bonds_made": "2 In–O, 1 Ga–O and 3 Zn–O"}, "moving_O's_metals": "Zn at 1.98 Å (4 O), In at 2.13 Å (6 O), Ga at 2.23 Å (4 O), In at 2.54 Å (6 O)", "atoms_within_3.5_Å_of_the_moving_O_xyz": "O 0.00 0.00 0.00; Zn -0.45 -0.18 1.92; In 1.51 1.26 -0.81; Ga -1.80 1.26 -0.39; In -0.34 -2.51 -0.15; O -2.28 0.59 1.29; O -1.94 0.31 -1.94; Zn 2.50 -1.09 0.51; O -1.50 -2.00 1.56; O 2.63 0.89 1.07; O 2.49 -0.62 -1.55; O 0.23 2.57 -1.96; O 1.52 -2.68 1.01; O -1.63 3.04 0.09; Ga -0.82 -0.19 -3.35", "imaginary_wavenumber_cm⁻¹": 120, "over_the_lowest_site_eV": {"r²SCAN": 1.54, "HSE06": 1.86, "DD-PBE0": 1.98, "HISS": 2.5, "HSE06, relaxed": 1.86}, "prefactor_from_r²SCAN's_lowest_site_THz": {"100 °C": 2700000.0, "200 °C": 1500000.0, "300 °C": 1000000.0, "400 °C": 860000.0}, "share_of_the_network's_resistance_in_r²SCAN": {"100 °C": "24%", "400 °C": "1%"}}, {"step": "the film rearranges about the defect", "top": "a saddle", "sites": ["InGaZn", "InZn2"], "O_moves_Å": 0.33, "film's_change": {"furthest_move": "Zn by 1.05 Å", "move_over_0.5_Å": "1 Zn", "bonds_broken": "1 In–O and 1 Zn–O", "bonds_made": "2 Zn–O"}, "moving_O's_metals": "Zn at 1.88 Å (4 O), Ga at 1.91 Å (4 O), In at 2.22 Å (6 O), Zn at 2.45 Å (4 O)", "atoms_within_3.5_Å_of_the_moving_O_xyz": "O 0.00 0.00 0.00; Zn -0.10 1.63 0.93; Ga -1.68 0.08 -0.91; In 0.89 -1.32 -1.55; Zn 1.31 -1.72 1.16; O 0.05 -2.57 -0.04; Zn -1.56 -1.90 1.22; O -1.07 -0.83 -2.40; O -2.01 1.85 -1.02; O -2.85 -0.87 0.18; O 1.36 1.70 2.19; O 2.08 0.33 -2.32; O 2.80 -1.81 -0.08; O -1.28 -0.99 2.99; O -1.67 2.57 1.62", "imaginary_wavenumber_cm⁻¹": 66, "over_the_lowest_site_eV": {"r²SCAN": 1.34, "HSE06": 1.56, "DD-PBE0": 1.65, "HISS": 2.03, "HSE06, relaxed": 1.56}, "prefactor_from_r²SCAN's_lowest_site_THz": {"100 °C": 9900.0, "200 °C": 6700.0, "300 °C": 5400.0, "400 °C": 4700.0}, "share_of_the_network's_resistance_in_r²SCAN": {"100 °C": "15%", "400 °C": "11%"}}, {"step": "O moves into the vacancy", "top": "a saddle", "sites": ["In2Zn2", "In3Zn"], "O_moves_Å": 2.9, "film's_change": {"furthest_move": "O by 2.90 Å", "move_over_0.5_Å": "4 O, 1 Zn and 1 In", "bonds_broken": "5 In–O", "bonds_made": "2 In–O"}, "moving_O's_metals": "Zn at 1.92 Å (4 O), In at 2.13 Å (6 O), In at 2.40 Å (5 O), In at 2.64 Å (6 O)", "atoms_within_3.5_Å_of_the_moving_O_xyz": "O 0.00 0.00 0.00; Zn 1.29 1.41 0.23; In -0.99 0.18 1.88; In -1.82 -0.33 -1.54; O -0.54 -1.90 -1.71; O -2.57 0.48 0.31; In -0.10 -2.63 0.15; O 0.01 -1.90 2.07; O 0.43 2.07 2.02; O 1.40 2.76 -1.12; O 3.08 1.12 1.10", "imaginary_wavenumber_cm⁻¹": 38, "over_the_lowest_site_eV": {"r²SCAN": 1.45, "HSE06": 1.63, "DD-PBE0": 1.71, "HISS": 2.03, "HSE06, relaxed": 1.62}, "prefactor_from_r²SCAN's_lowest_site_THz": {"100 °C": 530.0, "200 °C": 370.0, "300 °C": 310.0, "400 °C": 280.0}, "share_of_the_network's_resistance_in_r²SCAN": {"100 °C": "0%", "400 °C": "2%"}, "sets_the_barrier_in": ["r²SCAN", "HSE06", "DD-PBE0", "HSE06, relaxed"]}, {"step": "O moves into the vacancy", "top": "a saddle", "sites": ["InGa2", "InGa2"], "O_moves_Å": 2.36, "film's_change": {"furthest_move": "O by 2.36 Å", "move_over_0.5_Å": "5 O, 1 Zn, 1 Ga and 1 In", "bonds_broken": "1 In–O and 3 Ga–O", "bonds_made": "1 In–O, 2 Ga–O and 3 Zn–O"}, "moving_O's_metals": "Ga at 1.92 Å (4 O), In at 1.98 Å (4 O), Zn at 2.12 Å (4 O)", "atoms_within_3.5_Å_of_the_moving_O_xyz": "O 0.00 0.00 0.00; Ga 0.51 0.99 -1.56; In 0.43 0.69 1.80; Zn -1.44 -0.98 -1.20; O -0.19 -0.40 -2.51; O 0.10 2.79 1.09; O -0.83 2.28 -1.76; O 2.35 -0.28 1.86; O 1.95 2.07 -1.14; Ga 2.87 -1.06 0.00; O -2.11 -2.50 -0.19; Ga -1.46 2.96 -0.17; O -2.89 1.88 0.40", "imaginary_wavenumber_cm⁻¹": 70, "over_the_lowest_site_eV": {"r²SCAN": 1.78, "HSE06": 1.85, "DD-PBE0": 1.87, "HISS": 1.95}, "prefactor_from_r²SCAN's_lowest_site_THz": {"100 °C": 28.0, "200 °C": 30.0, "300 °C": 31.0, "400 °C": 31.0}, "share_of_the_network's_resistance_in_r²SCAN": {"100 °C": "0%", "400 °C": "0%"}, "sets_the_barrier_in": ["HISS"], "notes": ["Converging it again in HSE06 moved an atom by 0.8 Å, to another structure, so that has no value."]}], "long-range_barrier_eV": {"r²SCAN": 1.45, "HSE06": 1.63, "DD-PBE0": 1.71, "HISS": 1.96, "HSE06, relaxed": 1.62}, "its_range_across_methods": {"eV": 0.51, "percent_of_their_mean": 30}, "that_barrier_plus_the_lowest_site's_formation_energy_eV": {"r²SCAN": 3.31, "HSE06": 3.57, "DD-PBE0": 4.48, "HISS": 4.72, "HSE06, relaxed": 3.64}, "plainly_relaxed_vacancies_over_the_lowest_site_in_r²SCAN_eV": {"least": 0.18, "median": 1.55}, "level_(+2/0)_between_the_lowest_forms,_from_the_conduction_edge_eV": {"r²SCAN": 0.41, "HSE06": 0.21, "DD-PBE0": -0.18, "HISS": -0.04, "HSE06, relaxed": 0.17}, "diffusivity": {"100 °C": {"log10_of_D_in_cm²/s": {"r²SCAN": -18.3, "HSE06": -20.6, "DD-PBE0": -22.0, "HISS": -26.5, "HSE06, relaxed": -20.5}, "range_in_decades": 8.2, "log10_of_D_at_the_edge": {"r²SCAN": -18.3, "HSE06": -20.6, "DD-PBE0": -26.7, "HISS": -27.4, "HSE06, relaxed": -20.5}}, "200 °C": {"log10_of_D_in_cm²/s": {"r²SCAN": -14.5, "HSE06": -15.8, "DD-PBE0": -16.9, "HISS": -20.7, "HSE06, relaxed": -15.8}, "range_in_decades": 6.2, "log10_of_D_at_the_edge": {"r²SCAN": -14.5, "HSE06": -15.8, "DD-PBE0": -20.6, "HISS": -21.5, "HSE06, relaxed": -15.8}}, "300 °C": {"log10_of_D_in_cm²/s": {"r²SCAN": -12.1, "HSE06": -12.9, "DD-PBE0": -13.6, "HISS": -16.9, "HSE06, relaxed": -12.8}, "range_in_decades": 4.8, "log10_of_D_at_the_edge": {"r²SCAN": -12.1, "HSE06": -12.9, "HSE06, relaxed": -12.8}}, "400 °C": {"log10_of_D_in_cm²/s": {"r²SCAN": -10.5, "HSE06": -10.9, "DD-PBE0": -11.4, "HISS": -14.2, "HSE06, relaxed": -10.9}, "range_in_decades": 3.7, "log10_of_D_at_the_edge": {"r²SCAN": -10.5, "HSE06": -10.9, "DD-PBE0": -13.9, "HISS": -14.8, "HSE06, relaxed": -10.9}}}, "Arrhenius_fit_of_D": {"activation_energy_eV": {"r²SCAN": 1.3, "HSE06": 1.61, "DD-PBE0": 1.75, "HISS": 2.04, "HSE06, relaxed": 1.6}, "log10_of_D0_in_cm²/s": {"r²SCAN": -0.7, "HSE06": 1.2, "DD-PBE0": 1.8, "HISS": 1.0, "HSE06, relaxed": 1.2}}, "notes": ["In the search, the defect was undone at 60 minima of charge +2, and gains of up to 0.89 eV were added back at 57 of all 629. Without that, r²SCAN's barrier in the search would be 1.61 eV and not 1.44.", "Of the minima that held D down, 3 were converged and kept.", "At 1 of the converged sites and tops the run in relaxed HSE06 failed or moved away, so the HSE06 single point stands in, plus the others' mean change on relaxing."], "run_times": ["rough r²SCAN relaxations of a search, in our DFT code, 259 runs (168 atoms): 31 to 1,395 s each on 4 vCPUs (AMD EPYC, Intel Xeon).", "rough r²SCAN searches for saddles, from guesses or nudged elastic bands, with their descents, in our DFT code, 218 runs (167 atoms): 400 to 5,251 s each on 4 vCPUs (AMD EPYC, Intel Xeon).", "rough r²SCAN nudged elastic bands with twice the images, and their saddles and descents, in our DFT code, 3 runs (167 atoms): 762 to 832 s each on 8 vCPUs (AMD EPYC).", "r²SCAN relaxation and single point, in our DFT code, 9 runs (167 atoms): 164 to 632 s each on 8 vCPUs (AMD EPYC, Intel Xeon).", "single points in HSE06, DD-PBE0, HISS, with the search for lower states, in our DFT code, 18 runs (167 atoms): 41 to 72 s each on one H100.", "HSE06 relaxation and single point, in our DFT code, 5 runs (167 atoms): 480 to 818 s each on 16 vCPUs (AMD EPYC, Intel Xeon).", "the whole cell's rough r²SCAN force constants, by finite differences, in our DFT code, 11 runs (167 atoms): 5,731 to 10,797 s each on 4 vCPUs (AMD EPYC, Intel Xeon).", "single points in HSE06, DD-PBE0, HISS, with the search for lower states, in our DFT code, 5 runs (167 atoms): 710 to 814 s each on 16 vCPUs (AMD EPYC).", "HSE06 relaxation and single point, in our DFT code, 4 runs (167 atoms): 24 to 30 s each on one H100.", "r²SCAN saddle search and single point, in our DFT code, 14 runs (167 atoms): 254 to 1,129 s each on 8 vCPUs (AMD EPYC, Intel Xeon).", "HSE06 saddle search and single point, in our DFT code, 13 runs (167 atoms): 28 to 56 s each on one H100.", "the whole cell's rough r²SCAN force constants, by finite differences, in our DFT code, 12 runs (167 atoms): 129 to 241 s each on one H100.", "HSE06 saddle search and single point, in our DFT code (167 atoms): 678 s on 16 vCPUs (AMD EPYC).", "the molecule O₂ in each method, in our DFT code (2 atoms): 69 s on one H200."]}